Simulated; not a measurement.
{"material": "Pca2₁ ZrO₂(100) on P4₂/nmc HfO₂(001)", "family": "junctions of semiconductors and insulators", "design": {"substrate": "HfO2 P4_2/nmc", "film": "ZrO2 Pca2_1", "fit": 1}, "method": "One abrupt interface between two stoichiometric slabs in vacuum, at 0 K, with the film strained to the substrate. Indices are on the axes of each space group's standard setting. Each crystal was relaxed beforehand in r²SCAN+rVV10 in VASP. The learned potential PET-MAD ranked its faces and endings, and with D3 chose the arrangement, and but for magnetic metals and some other magnets set the film's thinning and inner displacements and each slab's far face, which DFT holds as they are. r²SCAN+rVV10 in our DFT code (PAW, 480 eV, dipole correction) relaxed up to 6 Å on each side of the interface, and the same atoms of each slab alone, for up to three pairs of endings. The values are those of the pair with the highest work of separation less the cost of its two cuts, which is the potential's less what the bare slabs gain in DFT. Band edges are those of the unstrained bulk crystals in HSE06, plus any spin–orbit shift from r²SCAN in VASP, lined up by the atoms' potentials in each slab's middle, and followed to the interface along any field there.", "check_against_measurements": {"summary": "The valence offsets were compared with published measurements on 103 pairs, whatever face was measured, and the conduction offsets on 40, many of them derived from measured gaps. They were 0.91 and 0.93 eV off (root mean square). Half of the valence offsets were within 0.38 eV, but 19 missed by over 1 eV, and the worst by 3.9 eV. Sorted afterwards, those with a face that is said to be made neutral by a partly filled plane, or with a warning of a field, did no better than predicting no change, and those with a gap of over 6 eV were about 1.2 eV off. The work and the dipole are unchecked. About a fifth of the library was added after this comparison: most of its magnets, ordered alloys and semimetals, every crystal of over 24 atoms, and those with Pr, Nd or a noble gas.", "properties": {"valence offset": {"bar": "missed, with a mean error in a change of 0.92 eV, against a bar of 0.35 and 1.76 for predicting no change", "least_change_taken_as_resolved": "0.95 eV"}, "conduction offset": {"bar": "missed, with a mean error in a change of 0.70 eV, against a bar of 0.35 and 1.42 for predicting no change", "least_change_taken_as_resolved": "0.95 eV"}}}, "warnings": ["Nothing tests how far the two crystals would react in time, or whether this interface could be grown. Other faces, endings or oxygen contents can give very different values."], "caution": "Some of these results are doubtful; see the notes after them.", "substrate": {"formula": "HfO2", "space_group": "P4_2/nmc", "lattice_lengths_A": [3.564, 3.564, 5.152], "face": "(001)", "cells_in_the_ending": 1, "outer_planes_before_relaxing": "O, Hf at 1.0 Å, O at 2.1 Å, O at 2.6 Å", "on_the_relaxed_bare_face": "each element's outermost atom lies at a depth of 0.0 Å for O and 0.9 Å for Hf", "hse06_gap_eV": 6.3, "r2scan_rvv10_gap_without_spin_orbit_coupling_eV": 5.16, "spin_orbit_coupling_included": true, "bare_ionisation_energy_eV": 9.07, "bare_electron_affinity_eV": 2.77}, "film": {"formula": "ZrO2", "space_group": "Pca2_1", "lattice_lengths_A": [5.272, 5.064, 5.085], "face": "(100)", "cells_in_the_ending": 1, "outer_planes_before_relaxing": "O, O at 0.5 Å, Zr at 1.1 Å, Zr at 1.4 Å (the cut goes through a plane of O₂, and leaves it partly filled, with O)", "on_the_relaxed_bare_face": "each element's outermost atom lies at a depth of 0.0 Å for O and 0.9 Å for Zr", "note": "The lattice lengths are the unstrained crystal's, and the bare levels the strained film's.", "hse06_gap_eV": 5.5, "r2scan_rvv10_gap_without_spin_orbit_coupling_eV": 4.39, "spin_orbit_coupling_included": true, "bare_ionisation_energy_eV": 8.54, "bare_electron_affinity_eV": 3.04}, "fit": "1 cell of ZrO₂(100) on 2 of HfO₂(001), with [001] along [110], in 25.4 Å² and 84 atoms; the film is strained by −0.5% and −0.9% in the plane and +0.6% along its normal", "values": {"valence_offset_eV": 0.11, "conduction_offset_eV": -0.7, "work_of_separation_J_per_m2": 3.55, "shortest_distance_across_A": 2.14, "interface_dipole_eV": -0.43, "alignment": "between types I and II, as the two valence edges are nearly level"}, "standard_errors": {}, "definitions": {"valence_offset_eV": "The film's valence edge less the substrate's.", "conduction_offset_eV": "The film's conduction edge less the substrate's.", "work_of_separation_J_per_m2": "The energy to part the interface into two relaxed slabs, with the film still strained.", "shortest_distance_across_A": "The shortest distance between an atom of the substrate and one of the film.", "interface_dipole_eV": "How far joining raises the film's levels against the substrate's, from where a common vacuum level puts them."}, "search": ["the learned potential PET-MAD, with D3's dispersion, relaxed 32 placings, and has a work of separation of 3.46 J/m² for this one", "HfO₂ ends, before relaxing and in one cell of its face, in O, Hf at 1.0 Å, O at 2.1 Å, O at 2.6 Å", "ZrO₂ ends, before relaxing and in one cell of its face, in O, O at 0.5 Å, Zr at 1.1 Å, Zr at 1.4 Å (the cut goes through a plane of O₂, and leaves it partly filled, with O)"], "other_endings": [], "bonding": "shortest distance across 2.14 Å (O–Hf, the film's atom first); contacts within 1.17 times their covalent radii and 0.7 Å of both atoms' shortest: O–Hf 11.8 per nm² at 2.14–2.25 Å, Zr–O 11.8 per nm² at 2.15–2.27 Å", "structure": {"cell_A": [[3.564, 3.564, 0.0], [-3.564, 3.564, 0.0], [0.0, 0.0, 50.4]], "symbols": "O Hf O O Hf O O Hf O O Hf O O Hf O O Hf O O Hf O O Hf O O Hf O O Hf O O Hf O O Hf O O Hf O O Hf O O O Zr Zr O O O O Zr Zr O O O O Zr Zr O O O O Zr Zr O O O O Zr Zr O O O O Zr Zr O O O O Zr Zr O O", "substrate_atoms": 42, "positions_from_the_learned_potential_A": [[-1.81, 3.57, 7.1], [1.76, 1.79, 8.05], [-0.02, 1.79, 8.98], [-1.8, 3.57, 9.71], [3.54, 3.56, 10.68], [-0.0, 1.78, 11.68], [-1.78, 3.56, 12.28], [1.78, 1.78, 13.29], [0.0, 1.78, 14.33], [-1.78, 3.56, 14.83], [0.0, 0.0, 15.87], [0.0, 1.78, 16.91], [-1.78, 3.56, 17.41], [1.78, 1.78, 18.45], [0.03, 1.75, 19.54], [-1.9, 3.31, 20.14], [-0.05, 0.07, 21.2], [-0.13, 1.91, 22.21], [-2.3, 3.47, 22.91], [1.74, 1.87, 23.53], [0.13, 1.67, 24.87], [1.76, 3.57, 7.1], [1.76, 5.35, 8.05], [-0.02, 5.36, 8.98], [1.76, 3.57, 9.71], [-0.02, 3.56, 10.68], [-0.0, 5.35, 11.68], [1.78, 3.56, 12.28], [-1.78, 1.78, 13.29], [-0.0, 5.35, 14.33], [1.78, 3.56, 14.83], [0.0, 3.56, 15.87], [-0.0, 5.35, 16.91], [1.78, 3.56, 17.41], [-1.78, 1.78, 18.45], [-0.02, 4.99, 19.35], [1.88, 3.46, 19.96], [0.06, 3.56, 20.93], [-0.5, 5.27, 21.86], [1.65, 3.7, 22.53], [-1.73, 1.75, 23.85], [-0.13, 4.8, 24.43], [0.03, 1.8, 43.3], [-0.12, 5.29, 43.12], [-0.03, 0.06, 42.34], [-0.01, 3.52, 42.18], [-1.88, 3.19, 41.48], [1.85, 3.51, 41.21], [0.07, 1.71, 40.69], [-0.13, 4.89, 40.35], [-1.74, 1.77, 39.73], [1.71, 1.85, 39.44], [-2.38, 3.46, 38.84], [1.65, 3.71, 38.42], [-0.14, 1.93, 38.1], [-0.66, 5.22, 37.62], [-0.06, 0.09, 37.09], [0.07, 3.53, 36.76], [-1.93, 2.93, 36.22], [1.92, 3.45, 35.69], [0.14, 1.67, 35.5], [-0.15, 4.71, 34.97], [-1.72, 1.75, 34.44], [1.72, 1.87, 34.11], [-2.44, 3.44, 33.57], [1.64, 3.73, 33.04], [-0.14, 1.94, 32.85], [-0.66, 5.22, 32.32], [-0.06, 0.09, 31.78], [0.07, 3.53, 31.46], [-1.93, 2.93, 30.92], [1.92, 3.45, 30.39], [0.14, 1.67, 30.2], [-0.15, 4.72, 29.67], [-1.72, 1.75, 29.14], [1.73, 1.87, 28.81], [-2.42, 3.44, 28.27], [1.65, 3.72, 27.75], [-0.13, 1.94, 27.54], [-0.63, 5.23, 27.04], [-0.06, 0.09, 26.49], [0.07, 3.54, 26.17], [-1.92, 2.97, 25.6], [1.91, 3.46, 25.12]], "relaxed_positions_A": [[-1.81, 3.57, 7.1], [1.76, 1.79, 8.05], [-0.02, 1.79, 8.98], [-1.8, 3.57, 9.71], [3.54, 3.56, 10.68], [-0.0, 1.78, 11.68], [-1.78, 3.56, 12.28], [1.78, 1.78, 13.29], [0.0, 1.78, 14.33], [-1.78, 3.56, 14.83], [0.0, 0.0, 15.87], [0.0, 1.78, 16.91], [-1.78, 3.56, 17.41], [1.78, 1.78, 18.45], [0.03, 1.74, 19.55], [-1.9, 3.29, 20.14], [-0.05, 0.07, 21.2], [-0.13, 1.91, 22.22], [-2.32, 3.46, 22.92], [1.74, 1.87, 23.53], [0.13, 1.67, 24.87], [1.76, 3.57, 7.1], [1.76, 5.35, 8.05], [-0.02, 5.36, 8.98], [1.76, 3.57, 9.71], [-0.02, 3.56, 10.68], [-0.0, 5.35, 11.68], [1.78, 3.56, 12.28], [-1.78, 1.78, 13.29], [0.0, 5.35, 14.33], [1.78, 3.56, 14.83], [0.0, 3.56, 15.87], [0.0, 5.35, 16.91], [1.78, 3.56, 17.41], [-1.78, 1.78, 18.45], [-0.02, 4.98, 19.35], [1.88, 3.45, 19.96], [0.06, 3.55, 20.92], [-0.53, 5.27, 21.85], [1.64, 3.71, 22.52], [-1.73, 1.75, 23.85], [-0.13, 4.78, 24.42], [0.03, 1.79, 43.3], [-0.12, 5.28, 43.12], [-0.03, 0.05, 42.34], [-0.01, 3.52, 42.18], [-1.88, 3.18, 41.48], [1.85, 3.5, 41.21], [0.07, 1.71, 40.69], [-0.13, 4.89, 40.35], [-1.75, 1.76, 39.73], [1.71, 1.84, 39.44], [-2.38, 3.45, 38.85], [1.64, 3.71, 38.42], [-0.14, 1.93, 38.1], [-0.66, 5.22, 37.62], [-0.06, 0.09, 37.09], [0.07, 3.53, 36.76], [-1.93, 2.92, 36.23], [1.92, 3.45, 35.69], [0.14, 1.67, 35.51], [-0.15, 4.71, 34.97], [-1.72, 1.75, 34.44], [1.72, 1.87, 34.11], [-2.44, 3.44, 33.57], [1.64, 3.72, 33.04], [-0.14, 1.94, 32.85], [-0.66, 5.22, 32.32], [-0.06, 0.09, 31.79], [0.07, 3.53, 31.46], [-1.93, 2.92, 30.92], [1.92, 3.45, 30.39], [0.14, 1.66, 30.2], [-0.15, 4.71, 29.67], [-1.72, 1.75, 29.14], [1.73, 1.87, 28.81], [-2.43, 3.44, 28.27], [1.64, 3.72, 27.75], [-0.14, 1.94, 27.54], [-0.65, 5.22, 27.04], [-0.06, 0.08, 26.48], [0.07, 3.53, 26.16], [-1.92, 2.95, 25.6], [1.91, 3.45, 25.11]], "largest_force_eV_per_A": 0.07}, "notes_on_the_results": {"warnings": ["ZrO₂'s bare levels, and so the dipole, are those of its partly filled plane, and may be far from a real surface's. So may the line-up, where the crystals hardly bond."]}, "run_times": ["structure search with the learned potential PET-MAD and D3 (84 atoms): 200 s on 16 vCPUs (Intel Xeon).", "r²SCAN+rVV10 potentials and edges of a bulk crystal in our DFT code, 2 runs (6 to 12 atoms): 4 to 8 s each on 16 vCPUs (AMD EPYC, Intel Xeon).", "HSE06 band edges of a bulk crystal in our DFT code, 2 runs (6 to 12 atoms): 7 to 8 s each on 16 vCPUs (AMD EPYC).", "r²SCAN+rVV10 relaxation of a slab in our DFT code, 3 runs (42 to 84 atoms): 35 to 297 s each on 16 vCPUs (Intel Xeon).", "r²SCAN+rVV10 single point of a slab in our DFT code, 3 runs (42 to 84 atoms): 16 to 160 s each on 16 vCPUs (AMD EPYC, Intel Xeon)."]}